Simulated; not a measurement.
{"formula": "Mg2AlO2(BO3)", "space_group": "Pbam", "property": "orbital make-up of the electronic states", "method": {"name": "r²SCAN, with Löwdin's projections of the states", "program": "our DFT code", "known_error": "In our tests on 61 crystals, our DFT code and VASP agreed within 0.05 eV on a centre and 1 point on a share nine times in ten, but another choice of orbitals often changes a share by 10 to 60% of itself, and typically moves a centre by 0.1 eV, or by 0.3 for an early metal's d and 0.7 for a metal's p."}, "notes": ["Our DFT code projects the states on free atoms' orbitals, made orthogonal by Löwdin's method, and our own script averages over energy, so counts and shares are approximate.", "A shell's centre is the mean energy of the middle 80% of its filled states, over all its element's atoms, and its marks are the means around their 10% and 90% points. Its count includes its share of the bonds, so a formally empty shell has one too.", "What a shell has below the lowest energy that is counted, as in the 2s bands of N, O and F, is left out, so its count can be short.", "Energies are from the valence-band top, and states are counted down to −12 eV. A shell may have gaps between its marks, so its centre is a mean and needn't be a level. Weight in a distant band can pull a mark far out, and the centre too.", "The shares of the highest filled and the lowest empty state are means over any states that are degenerate with them. Those within 0.3 eV can differ, since a flatter band nearby can outweigh that state.", "The remaining notes are on the crystal's structure and ground state.", "The gap in r²SCAN is typically 20 to 30% too narrow, by our tests."], "caution": "Some of these results are doubtful; see the notes after them.", "values": {"filled_shells": {"Al 3p": {"electrons_per_atom": 0.7, "centre_eV": -3.49, "lower_mark_eV": -6.0, "upper_mark_eV": -1.5}, "B 2p": {"electrons_per_atom": 1.0, "centre_eV": -4.65, "lower_mark_eV": -5.7, "upper_mark_eV": -2.4}, "O 2p": {"electrons_per_atom": 5.2, "centre_eV": -2.43, "lower_mark_eV": -5.7, "upper_mark_eV": -0.5}}, "shares_within_0.3_eV_of_the_valence_band_top_percent": {"O 2p": 98, "the rest": 2}, "shares_within_0.3_eV_of_the_conduction_band_bottom_percent": {"O 2p": 2, "Al 3p": 1, "B 2p": 1, "the rest": 96}, "shares_of_the_highest_filled_state_percent": {"O 2p": 98, "the rest": 2}, "shares_of_the_lowest_empty_state_percent": {"the rest": 100}}, "structure": {"cell": {"a": 9.192, "b": 12.071, "c": 2.899}, "sites": [["Mg", "2a", 0, 0, 0], ["Mg", "2d", 0, 0.5, 0.5], ["Mg", "4g", 0.0014, 0.2794, 0], ["Al", "4h", 0.2392, 0.8857, 0.5], ["B", "4h", 0.2316, 0.14, 0.5], ["O", "4g", 0.1149, 0.8573, 0], ["O", "4g", 0.1261, 0.4232, 0], ["O", "4h", 0.12, 0.6418, 0.5], ["O", "4h", 0.1545, 0.0412, 0.5], ["O", "4h", 0.1574, 0.24, 0.5]], "relaxed_in": "r²SCAN", "starting_structure": "a guess, made by putting other elements into another crystal's structure, and relaxing or resizing it with learned potentials"}, "ground_state": {"method": "r²SCAN", "program": "our DFT code", "energy_above_hull_meV_per_atom": 3, "magnetic_order": "none"}, "notes_on_the_results": {"notes": ["The rest of the states lies in shells that aren't named, such as most elements' outer s, or in no orbital, as between the atoms. At the conduction-band bottom it is so large that the named shells are a poor description. Most metals' empty p shells aren't projected on, so their neighbours' counts and shares take in part of that weight."]}, "run_times": {"this_property": ["Our DFT code, r²SCAN single point with density of states (36 atoms, 81 k-points, 570-point k-mesh for the density of states): 39 s on 16 vCPUs (AMD EPYC)."]}}